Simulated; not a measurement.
{"material": "P6₃/mmc Tm(0001) on P-3m1 SnS₂(0001)", "family": "metals on semiconductors and insulators", "design": {"substrate": "SnS2", "film": "Tm", "fit": 1}, "method": "One abrupt interface between two stoichiometric slabs in vacuum, at 0 K, with the film strained to the substrate. Indices are on the axes of each space group's standard setting. Each crystal was relaxed beforehand in r²SCAN+rVV10 in VASP. The learned potential PET-MAD ranked its faces and endings, and with D3 chose the arrangement, and but for magnetic metals and some other magnets set the film's thinning and inner displacements and each slab's far face, which DFT holds as they are. r²SCAN+rVV10 in our DFT code (PAW, 480 eV, dipole correction) relaxed up to 6 Å on each side of the interface, and the same atoms of each slab alone, for up to three pairs of endings. The values are those of the pair with the highest work of separation less the cost of its two cuts, which is the potential's less what the bare slabs gain in DFT. Band edges are those of the unstrained bulk crystals in HSE06, plus any spin–orbit shift from r²SCAN in VASP, lined up by the atoms' potentials in each slab's middle, and followed to the interface along any field there.", "check_against_measurements": {"summary": "The barriers were compared with published measurements on 249 pairs, whatever face was measured and with a pair's two barriers related by its measured gap, and were 0.45 eV off for electrons and 0.53 for holes (root mean square), with the largest misses on wide gaps. Their differences between two substrates under one metal beat predicting none, though for electrons only narrowly without the gaps of over 5 eV, but those between two metals on one substrate didn't: they were 0.44 eV off against 0.38, though 70% of those measured at 0.2 eV or more had the right sign. The works were compared with those of 62 pairs, mostly from liquid drops on ceramics or glass and then raised by 28% (the median by which the solid metals' calculated surface energies exceed their liquids' measured surface tensions), and were 0.76 J/m² too high on average, most of all on nitrides, SiC and diamond, and their differences were worse than predicting none (1.04 against 0.54 J/m²). The dipole is unchecked. Where two metals' barriers were calculated to differ by 0.65 eV or more, the measured difference was typically a third of that, so a ranking of metals is the calculation's, and may not hold in real contacts. The 25 electron barriers that were calculated at 0.6 eV or less, with 1.5 eV or more for holes, were 0.5 eV too low on average. About a fifth of the library was added after this comparison: most of its magnets, ordered alloys and semimetals, every crystal of over 24 atoms, and those with Pr, Nd or a noble gas. Eleven electron barriers with those metals, seven of them Cr's, were then 0.77 eV off, or 0.43 without Cr on BN, which was 2.2 eV too low. Three more were stopped unfinished.", "properties": {"electron barrier": {"bar": "missed, with an error in a change of substrate of 0.63 eV, against a bar of 0.40 and 1.31 for predicting no change", "least_change_taken_as_resolved": "0.65 eV"}, "hole barrier": {"bar": "missed, with an error in a change of substrate of 0.80 eV, against a bar of 0.40 and 1.71 for predicting no change", "least_change_taken_as_resolved": "0.8 eV"}}, "failed": {"a barrier's change between two metals on one substrate": "an error of 0.44 eV, against a bar of 0.40 and 0.38 for predicting no change", "work of separation": "an error in a change of 1.04 J/m², against a bar of 0.45 and 0.54 for predicting no change"}}, "known_limit": "Against measurements of liquid metals on crystals with a gap, this method's works of separation did worse than predicting no change. They are those of ideal, clean faces, and can be many times the measured ones, above all on diamond, SiC and nitrides. Where our DFT code holds a lanthanide's 4f shell in the core, it uses pslibrary's PAW files with an added f projector. That projector was set by agreement with VASP, so a repeat in VASP isn't wholly independent.", "warnings": ["The 4f electrons of Tm are held in the core, as for a trivalent atom, by pslibrary's PAW files with an added f projector that was set by agreement with VASP.", "Nothing tests how far the two crystals would react in time, or whether this interface could be grown. Other faces, endings or oxygen contents can give very different values."], "caution": "Some of these results are doubtful; see the notes after them.", "substrate": {"formula": "SnS2", "space_group": "P-3m1", "lattice_lengths_A": [3.664, 3.664, 5.928], "face": "(0001)", "cells_in_the_ending": 1, "outer_planes_before_relaxing": "S, Sn at 1.5 Å, S at 2.9 Å", "on_the_relaxed_bare_face": "each element's outermost atom lies at a depth of 0.0 Å for S and 1.5 Å for Sn", "hse06_gap_eV": 2.28, "r2scan_rvv10_gap_without_spin_orbit_coupling_eV": 1.69, "spin_orbit_coupling_included": true, "bare_ionisation_energy_eV": 7.31, "bare_electron_affinity_eV": 5.03}, "film": {"formula": "Tm", "space_group": "P6_3/mmc", "lattice_lengths_A": [3.548, 3.548, 5.491], "face": "(0001)", "cells_in_the_ending": 1, "outer_planes_before_relaxing": "Tm, Tm at 2.7 Å", "note": "The lattice lengths are the unstrained crystal's, and the bare levels the strained film's.", "bare_work_function_eV": 3.28}, "fit": "1 cell of Tm(0001) on 1 of SnS₂(0001), with [2-1-10] along [11-20], in 11.6 Å² and 17 atoms; the film is strained by +3.3% and +3.3% in the plane and −2.2% along its normal", "values": {"electron_barrier_eV": 1.24, "hole_barrier_eV": 1.04, "work_of_separation_J_per_m2": 4.42, "shortest_distance_across_A": 2.53, "interface_dipole_eV": -2.98}, "standard_errors": {}, "definitions": {"electron_barrier_eV": "The substrate's conduction edge less the Fermi level.", "hole_barrier_eV": "The Fermi level less the substrate's valence edge.", "work_of_separation_J_per_m2": "The energy to part the interface into two relaxed slabs, with the film still strained.", "shortest_distance_across_A": "The shortest distance between an atom of the substrate and one of the film.", "interface_dipole_eV": "How far joining raises the film's levels against the substrate's, from where a common vacuum level puts them."}, "search": ["the learned potential PET-MAD, with D3's dispersion, relaxed 32 placings, and has a work of separation of 4.13 J/m² for this one", "SnS₂ ends, before relaxing and in one cell of its face, in S, Sn at 1.5 Å, S at 2.9 Å", "Tm ends, before relaxing and in one cell of its face, in Tm, Tm at 2.7 Å", "the potential has no spin, and was given Y in place of Tm"], "other_endings": [], "bonding": "shortest distance across 2.53 Å (Tm–S, the film's atom first); contacts within 1.17 times their covalent radii and 0.7 Å of both atoms' shortest: Tm–S 25.8 per nm² at 2.53 Å", "structure": {"cell_A": [[3.664, 0.0, 0.0], [-1.832, 3.173, 0.0], [0.0, 0.0, 50.4]], "symbols": "S Sn S S Sn S S Sn S S Sn S Tm Tm Tm Tm Tm", "substrate_atoms": 12, "positions_from_the_learned_potential_A": [[1.83, 1.06, 7.53], [0.0, 0.0, 9.0], [-0.0, 2.12, 10.46], [1.83, 1.06, 13.46], [0.0, 0.0, 14.92], [0.0, 2.12, 16.39], [1.83, 1.06, 19.39], [0.0, 0.0, 20.85], [0.0, 2.12, 22.31], [1.83, 1.06, 25.29], [-0.0, 0.01, 26.75], [-0.0, 2.1, 29.93], [1.83, 1.03, 42.87], [-0.0, 2.1, 40.15], [1.83, 1.04, 37.33], [-0.0, 2.1, 34.51], [1.83, 1.05, 31.38]], "relaxed_positions_A": [[1.83, 1.06, 7.53], [0.0, 0.0, 9.0], [-0.0, 2.12, 10.46], [1.83, 1.06, 13.46], [0.0, 0.0, 14.92], [0.0, 2.12, 16.39], [1.83, 1.06, 19.39], [0.0, 0.0, 20.85], [0.0, 2.12, 22.31], [1.83, 1.05, 25.34], [-0.0, -0.01, 26.8], [-0.0, 2.11, 30.01], [1.83, 1.03, 42.77], [-0.0, 2.1, 40.06], [1.83, 1.05, 37.23], [-0.0, 2.11, 34.48], [1.83, 1.05, 31.4]], "largest_force_eV_per_A": 0.021}, "notes_on_the_results": {"warnings": ["The joined cell has rearranged, moving an atom of S in SnS₂ by 1.8 Å, and another search could end elsewhere.", "The crystals have begun to react or mix, and the values include that. These atoms have lost at least half of their shortest bonds to their own crystal, and are bonded to the other: 1 S of SnS₂ (from Sn to Tm)."]}, "run_times": ["structure search with the learned potential PET-MAD and D3 (17 atoms): 60 s on 16 vCPUs (AMD EPYC).", "r²SCAN+rVV10 potentials and edges of a bulk crystal in our DFT code (3 atoms): 4 s on 16 vCPUs (AMD EPYC).", "HSE06 band edges of a bulk crystal in our DFT code (3 atoms): 7 s on 16 vCPUs (Intel Xeon).", "r²SCAN+rVV10 relaxation of a slab in our DFT code, 3 runs (5 to 17 atoms): 22 to 84 s each on 16 vCPUs (AMD EPYC).", "r²SCAN+rVV10 single point of a slab in our DFT code, 3 runs (5 to 17 atoms): 9 to 40 s each on 16 vCPUs (AMD EPYC)."]}